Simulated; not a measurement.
{"material": "C2/c BiO₂(100) on P6₃/mmc WSe₂(0001)", "family": "junctions of semiconductors and insulators", "design": {"substrate": "WSe2", "film": "BiO2", "fit": 1}, "method": "One abrupt interface between two stoichiometric slabs in vacuum, at 0 K, with the film strained to the substrate. Indices are on the axes of each space group's standard setting. Each crystal was relaxed beforehand in r²SCAN+rVV10 in VASP. The learned potential PET-MAD ranked its faces and endings, and with D3 chose the arrangement, and but for magnetic metals and some other magnets set the film's thinning and inner displacements and each slab's far face, which DFT holds as they are. r²SCAN+rVV10 in our DFT code (PAW, 480 eV, dipole correction) relaxed up to 6 Å on each side of the interface, and the same atoms of each slab alone, for up to three pairs of endings. The values are those of the pair with the highest work of separation less the cost of its two cuts, which is the potential's less what the bare slabs gain in DFT. Band edges are those of the unstrained bulk crystals in HSE06, plus any spin–orbit shift from r²SCAN in VASP, lined up by the atoms' potentials in each slab's middle, and followed to the interface along any field there.", "check_against_measurements": {"summary": "The valence offsets were compared with published measurements on 103 pairs, whatever face was measured, and the conduction offsets on 40, many of them derived from measured gaps. They were 0.91 and 0.93 eV off (root mean square). Half of the valence offsets were within 0.38 eV, but 19 missed by over 1 eV, and the worst by 3.9 eV. Sorted afterwards, those with a face that is said to be made neutral by a partly filled plane, or with a warning of a field, did no better than predicting no change, and those with a gap of over 6 eV were about 1.2 eV off. The work and the dipole are unchecked. About a fifth of the library was added after this comparison: most of its magnets, ordered alloys and semimetals, every crystal of over 24 atoms, and those with Pr, Nd or a noble gas.", "properties": {"valence offset": {"bar": "missed, with a mean error in a change of 0.92 eV, against a bar of 0.35 and 1.76 for predicting no change", "least_change_taken_as_resolved": "0.95 eV"}, "conduction offset": {"bar": "missed, with a mean error in a change of 0.70 eV, against a bar of 0.35 and 1.42 for predicting no change", "least_change_taken_as_resolved": "0.95 eV"}}}, "known_limit": "Our DFT code often warns that a k-mesh, which is shifted off Γ, lacks the crystal's symmetry. For 107 bulk crystals with that warning, the HSE06 gaps were within 0.1 eV of VASP's. Its effect on the slabs is untested.", "warnings": ["Nothing tests how far the two crystals would react in time, or whether this interface could be grown. Other faces, endings or oxygen contents can give very different values."], "caution": "Some of these results are doubtful; see the notes after them.", "substrate": {"formula": "WSe2", "space_group": "P6_3/mmc", "lattice_lengths_A": [3.299, 3.299, 13.083], "face": "(0001)", "cells_in_the_ending": 1, "outer_planes_before_relaxing": "Se, W at 1.7 Å", "on_the_relaxed_bare_face": "each element's outermost atom lies at a depth of 0.0 Å for Se and 1.7 Å for W", "hse06_gap_eV": 1.42, "r2scan_rvv10_gap_without_spin_orbit_coupling_eV": 1.12, "spin_orbit_coupling_included": true, "bare_ionisation_energy_eV": 5.12, "bare_electron_affinity_eV": 3.7}, "film": {"formula": "BiO2", "space_group": "C2/c", "lattice_lengths_A": [12.357, 5.165, 5.562], "face": "(100)", "cells_in_the_ending": 1, "outer_planes_before_relaxing": "Bi, O₂ at 1.1 Å, O₂ at 2.1 Å, Bi₂ at 2.9 Å (the cut goes through a plane of Bi₂, and leaves it partly filled, with Bi)", "on_the_relaxed_bare_face": "each element's outermost atom lies at a depth of 0.0 Å for Bi and 0.4 Å for O", "note": "The lattice lengths are the unstrained crystal's, and the bare levels the strained film's.", "hse06_gap_eV": 2.31, "r2scan_rvv10_gap_without_spin_orbit_coupling_eV": 1.63, "spin_orbit_coupling_included": true, "bare_ionisation_energy_eV": 6.26, "bare_electron_affinity_eV": 3.95}, "fit": "2 cells of BiO₂(100) on 6 of WSe₂(0001), with [001] along [1-100], in 56.6 Å² and 168 atoms; the film is strained by +2.7% and −4.2% in the plane and +1.5% along its normal", "values": {"valence_offset_eV": -1.1, "conduction_offset_eV": -0.21, "work_of_separation_J_per_m2": 0.26, "shortest_distance_across_A": 3.42, "interface_dipole_eV": 0.04, "alignment": "staggered (type II), with the lower conduction edge in BiO₂ and the higher valence edge in WSe₂"}, "standard_errors": {}, "definitions": {"valence_offset_eV": "The film's valence edge less the substrate's.", "conduction_offset_eV": "The film's conduction edge less the substrate's.", "work_of_separation_J_per_m2": "The energy to part the interface into two relaxed slabs, with the film still strained.", "shortest_distance_across_A": "The shortest distance between an atom of the substrate and one of the film.", "interface_dipole_eV": "How far joining raises the film's levels against the substrate's, from where a common vacuum level puts them."}, "search": ["the learned potential PET-MAD, with D3's dispersion, relaxed 32 placings, and has a work of separation of 0.30 J/m² for this one", "WSe₂ ends, before relaxing and in one cell of its face, in Se, W at 1.7 Å", "BiO₂ ends, before relaxing and in one cell of its face, in Bi, O₂ at 1.1 Å, O₂ at 2.1 Å, Bi₂ at 2.9 Å (the cut goes through a plane of Bi₂, and leaves it partly filled, with Bi)"], "other_endings": [], "bonding": "shortest distance across 3.42 Å (Bi–Se, the film's atom first); contacts within 1.17 times their covalent radii and 0.7 Å of both atoms' shortest: none", "structure": {"cell_A": [[0.0, 5.715, 0.0], [-9.898, 0.0, 0.0], [0.0, 0.0, 64.0]], "symbols": "Se W Se Se W Se Se W Se Se W Se Se W Se Se W Se Se W Se Se W Se Se W Se Se W Se Se W Se Se W Se Se W Se Se W Se Se W Se Se W Se Se W Se Se W Se Se W Se Se W Se Se W Se Se W Se Se W Se Se W Se Bi O O O O Bi Bi O O O O Bi Bi O O O O Bi Bi O O O O Bi Bi O O O O Bi Bi O O O O Bi Bi O O O O Bi Bi O O O O Bi Bi O O O O Bi Bi O O O O Bi Bi O O O O Bi Bi O O O O Bi Bi O O O O Bi Bi O O O O Bi Bi O O O O Bi Bi O O O O Bi", "substrate_atoms": 72, "positions_from_the_learned_potential_A": [[-4.94, 0.95, 7.63], [-6.59, 1.9, 9.29], [-4.95, 0.95, 10.95], [-6.6, 1.9, 14.27], [-4.95, 0.95, 15.94], [-6.6, 1.9, 17.6], [-4.95, 0.95, 20.81], [-6.6, 1.9, 22.48], [-4.95, 0.95, 24.14], [-6.56, 1.9, 27.46], [-4.92, 0.95, 29.12], [-6.57, 1.9, 30.79], [-6.59, 3.8, 7.63], [-8.24, 4.76, 9.29], [-6.59, 3.8, 10.95], [-8.25, 4.76, 14.27], [-6.6, 3.81, 15.94], [-8.25, 4.76, 17.6], [-6.6, 3.81, 20.81], [-8.25, 4.76, 22.48], [-6.6, 3.81, 24.14], [-8.21, 4.77, 27.45], [-6.57, 3.8, 29.12], [-8.22, 4.76, 30.78], [-1.64, 0.95, 7.63], [-3.3, 1.9, 9.29], [-1.65, 0.95, 10.95], [-3.3, 1.9, 14.27], [-1.65, 0.95, 15.94], [-3.3, 1.9, 17.6], [-1.65, 0.95, 20.81], [-3.3, 1.9, 22.48], [-1.65, 0.95, 24.14], [-3.27, 1.9, 27.45], [-1.62, 0.95, 29.11], [-3.26, 1.91, 30.77], [-3.29, 3.8, 7.63], [-4.95, 4.76, 9.29], [-3.3, 3.8, 10.95], [-4.95, 4.76, 14.27], [-3.3, 3.81, 15.94], [-4.95, 4.76, 17.6], [-3.3, 3.81, 20.81], [-4.95, 4.76, 22.48], [-3.3, 3.81, 24.14], [-4.92, 4.76, 27.46], [-3.26, 3.81, 29.11], [-4.92, 4.75, 30.78], [-8.24, 0.95, 7.63], [-9.89, 1.9, 9.29], [-8.24, 0.95, 10.95], [-0.0, 1.9, 14.27], [-8.25, 0.95, 15.94], [-0.0, 1.9, 17.6], [-8.25, 0.95, 20.81], [-0.0, 1.9, 22.48], [-8.25, 0.95, 24.14], [-9.86, 1.91, 27.45], [-8.21, 0.95, 29.12], [-9.87, 1.92, 30.76], [-9.89, 3.8, 7.63], [-1.65, 4.76, 9.29], [-9.89, 3.8, 10.95], [-1.65, 4.76, 14.27], [-0.0, 3.81, 15.94], [-1.65, 4.76, 17.6], [-0.0, 3.81, 20.81], [-1.65, 4.76, 22.48], [-0.0, 3.81, 24.14], [-1.62, 4.76, 27.44], [-9.87, 3.82, 29.1], [-1.62, 4.77, 30.78], [-6.33, 5.43, 56.37], [-7.27, 3.56, 55.93], [-3.24, 0.54, 55.85], [-5.73, 1.23, 54.73], [-5.07, 4.37, 54.82], [-6.59, 3.07, 54.06], [-3.99, 0.26, 53.96], [-7.48, 4.75, 53.1], [-3.19, 2.0, 53.14], [-5.74, 2.68, 52.2], [-4.85, 5.56, 52.1], [-4.16, 3.65, 51.03], [-6.47, 0.79, 51.03], [-4.86, 1.71, 49.94], [-5.78, 4.56, 49.94], [-3.19, 5.21, 48.9], [-7.44, 2.36, 48.9], [-4.08, 1.21, 48.06], [-6.55, 4.07, 48.06], [-4.97, 2.93, 47.22], [-5.66, 0.07, 47.22], [-3.3, 0.72, 46.18], [-7.33, 3.58, 46.18], [-6.64, 1.63, 45.09], [-3.99, 4.49, 45.09], [-7.33, 5.41, 43.99], [-3.3, 2.55, 44.0], [-5.66, 3.19, 42.95], [-4.97, 0.34, 42.96], [-6.55, 4.91, 42.11], [-4.08, 2.05, 42.11], [-7.44, 0.91, 41.28], [-3.19, 3.77, 41.27], [-5.77, 4.42, 40.23], [-4.86, 1.56, 40.23], [-4.16, 5.33, 39.14], [-6.47, 2.48, 39.14], [-4.88, 3.44, 37.99], [-5.79, 0.55, 38.08], [-3.17, 1.35, 37.06], [-7.41, 4.09, 37.01], [-4.03, 3.05, 36.12], [-6.63, 0.14, 36.22], [-4.88, 4.91, 35.46], [-5.58, 1.77, 35.37], [-3.38, 2.6, 34.23], [-7.35, 5.58, 34.3], [-4.3, 0.7, 33.83], [-1.38, 5.43, 56.37], [-2.32, 3.56, 55.93], [-8.19, 0.54, 55.85], [-0.78, 1.23, 54.73], [-0.12, 4.37, 54.82], [-1.65, 3.07, 54.06], [-8.94, 0.26, 53.96], [-2.53, 4.75, 53.1], [-8.14, 2.0, 53.14], [-0.79, 2.68, 52.2], [-9.8, 5.56, 52.1], [-9.11, 3.65, 51.03], [-1.52, 0.79, 51.03], [-9.81, 1.71, 49.94], [-0.83, 4.56, 49.94], [-8.14, 5.21, 48.9], [-2.49, 2.36, 48.9], [-9.03, 1.21, 48.06], [-1.6, 4.07, 48.06], [-0.02, 2.93, 47.22], [-0.71, 0.07, 47.22], [-8.24, 0.72, 46.18], [-2.38, 3.58, 46.18], [-1.69, 1.63, 45.09], [-8.94, 4.49, 45.09], [-2.38, 5.41, 43.99], [-8.25, 2.55, 44.0], [-0.71, 3.19, 42.95], [-0.02, 0.34, 42.96], [-1.6, 4.91, 42.11], [-9.03, 2.05, 42.11], [-2.49, 0.91, 41.28], [-8.14, 3.77, 41.27], [-0.82, 4.42, 40.23], [-9.81, 1.56, 40.23], [-9.11, 5.33, 39.14], [-1.52, 2.48, 39.14], [-9.82, 3.43, 37.99], [-0.84, 0.55, 38.08], [-8.12, 1.34, 37.05], [-2.47, 4.11, 37.02], [-8.98, 3.04, 36.11], [-1.69, 0.14, 36.22], [-9.84, 4.89, 35.48], [-0.63, 1.76, 35.36], [-8.34, 2.56, 34.21], [-2.41, 5.6, 34.3], [-9.25, 0.65, 33.84]], "relaxed_positions_A": [[-4.94, 0.95, 7.63], [-6.59, 1.9, 9.29], [-4.95, 0.95, 10.95], [-6.6, 1.9, 14.27], [-4.95, 0.95, 15.94], [-6.6, 1.9, 17.6], [-4.95, 0.95, 20.81], [-6.6, 1.9, 22.48], [-4.95, 0.95, 24.14], [-6.57, 1.9, 27.42], [-4.92, 0.95, 29.09], [-6.57, 1.9, 30.77], [-6.59, 3.8, 7.63], [-8.24, 4.76, 9.29], [-6.59, 3.8, 10.95], [-8.25, 4.76, 14.27], [-6.6, 3.81, 15.94], [-8.25, 4.76, 17.6], [-6.6, 3.81, 20.81], [-8.25, 4.76, 22.48], [-6.6, 3.81, 24.14], [-8.22, 4.77, 27.42], [-6.57, 3.8, 29.09], [-8.22, 4.75, 30.75], [-1.64, 0.95, 7.63], [-3.3, 1.9, 9.29], [-1.65, 0.95, 10.95], [-3.3, 1.9, 14.27], [-1.65, 0.95, 15.94], [-3.3, 1.9, 17.6], [-1.65, 0.95, 20.81], [-3.3, 1.9, 22.48], [-1.65, 0.95, 24.14], [-3.28, 1.9, 27.42], [-1.62, 0.95, 29.08], [-3.26, 1.91, 30.74], [-3.29, 3.8, 7.63], [-4.95, 4.76, 9.29], [-3.3, 3.8, 10.95], [-4.95, 4.76, 14.27], [-3.3, 3.81, 15.94], [-4.95, 4.76, 17.6], [-3.3, 3.81, 20.81], [-4.95, 4.76, 22.48], [-3.3, 3.81, 24.14], [-4.92, 4.76, 27.42], [-3.27, 3.81, 29.08], [-4.92, 4.74, 30.75], [-8.24, 0.95, 7.63], [-9.89, 1.9, 9.29], [-8.24, 0.95, 10.95], [0.0, 1.9, 14.27], [-8.25, 0.95, 15.94], [0.0, 1.9, 17.6], [-8.25, 0.95, 20.81], [0.0, 1.9, 22.48], [-8.25, 0.95, 24.14], [-9.87, 1.91, 27.42], [-8.22, 0.95, 29.09], [-9.88, 1.93, 30.73], [-9.89, 3.8, 7.63], [-1.65, 4.76, 9.29], [-9.89, 3.8, 10.95], [-1.65, 4.76, 14.27], [0.0, 3.81, 15.94], [-1.65, 4.76, 17.6], [0.0, 3.81, 20.81], [-1.65, 4.76, 22.48], [0.0, 3.81, 24.14], [-1.63, 4.76, 27.41], [-9.87, 3.82, 29.08], [-1.62, 4.76, 30.76], [-6.32, 5.42, 56.36], [-7.26, 3.55, 55.92], [-3.24, 0.53, 55.85], [-5.72, 1.22, 54.72], [-5.07, 4.36, 54.81], [-6.59, 3.06, 54.05], [-3.99, 0.26, 53.95], [-7.47, 4.75, 53.1], [-3.19, 1.99, 53.14], [-5.73, 2.67, 52.19], [-4.85, 5.56, 52.1], [-4.16, 3.64, 51.03], [-6.47, 0.79, 51.03], [-4.86, 1.7, 49.93], [-5.77, 4.55, 49.94], [-3.19, 5.2, 48.89], [-7.44, 2.35, 48.9], [-4.07, 1.21, 48.05], [-6.55, 4.06, 48.05], [-4.96, 2.92, 47.22], [-5.66, 0.06, 47.22], [-3.29, 0.71, 46.17], [-7.33, 3.57, 46.17], [-6.63, 1.62, 45.08], [-3.99, 4.49, 45.08], [-7.33, 5.4, 43.99], [-3.3, 2.54, 43.99], [-5.66, 3.19, 42.95], [-4.97, 0.33, 42.95], [-6.55, 4.9, 42.11], [-4.08, 2.05, 42.11], [-7.44, 0.91, 41.27], [-3.18, 3.76, 41.27], [-5.77, 4.41, 40.23], [-4.86, 1.55, 40.23], [-4.16, 5.32, 39.13], [-6.47, 2.47, 39.14], [-4.89, 3.44, 37.99], [-5.78, 0.55, 38.08], [-3.16, 1.37, 37.07], [-7.43, 4.12, 37.04], [-4.03, 3.07, 36.12], [-6.63, 0.14, 36.23], [-4.89, 4.9, 35.47], [-5.56, 1.76, 35.39], [-3.37, 2.59, 34.25], [-7.37, 5.56, 34.33], [-4.31, 0.71, 33.83], [-1.37, 5.42, 56.36], [-2.32, 3.55, 55.92], [-8.19, 0.53, 55.85], [-0.78, 1.22, 54.72], [-0.12, 4.36, 54.81], [-1.64, 3.06, 54.05], [-8.94, 0.26, 53.95], [-2.53, 4.75, 53.1], [-8.14, 1.99, 53.14], [-0.78, 2.67, 52.19], [-9.8, 5.56, 52.1], [-9.11, 3.64, 51.03], [-1.52, 0.79, 51.03], [-9.81, 1.7, 49.93], [-0.82, 4.55, 49.94], [-8.14, 5.2, 48.89], [-2.49, 2.35, 48.9], [-9.02, 1.21, 48.05], [-1.6, 4.06, 48.05], [-0.01, 2.92, 47.22], [-0.71, 0.06, 47.22], [-8.24, 0.71, 46.17], [-2.38, 3.57, 46.17], [-1.68, 1.62, 45.08], [-8.94, 4.49, 45.08], [-2.38, 5.4, 43.99], [-8.25, 2.54, 43.99], [-0.71, 3.19, 42.95], [-0.02, 0.33, 42.95], [-1.6, 4.9, 42.11], [-9.02, 2.05, 42.11], [-2.49, 0.91, 41.27], [-8.13, 3.76, 41.27], [-0.82, 4.41, 40.23], [-9.8, 1.55, 40.23], [-9.11, 5.32, 39.13], [-1.52, 2.47, 39.14], [-9.83, 3.43, 37.99], [-0.84, 0.55, 38.08], [-8.11, 1.35, 37.06], [-2.48, 4.13, 37.05], [-8.97, 3.05, 36.12], [-1.69, 0.14, 36.22], [-9.86, 4.88, 35.47], [-0.61, 1.75, 35.38], [-8.32, 2.56, 34.24], [-2.44, 5.59, 34.33], [-9.24, 0.66, 33.84]], "largest_force_eV_per_A": 0.073}, "notes_on_the_results": {"warnings": ["BiO₂'s bare levels, and so the dipole, are those of its partly filled plane, and may be far from a real surface's. So may the line-up, where the crystals hardly bond."]}, "run_times": ["structure search with the learned potential PET-MAD and D3 (168 atoms): 536 s on 16 vCPUs (AMD EPYC).", "r²SCAN+rVV10 potentials and edges of a bulk crystal in our DFT code, 2 runs (6 to 12 atoms): 6 to 20 s each on 16 vCPUs (AMD EPYC).", "HSE06 band edges of a bulk crystal in our DFT code, 2 runs (6 to 12 atoms): 13 to 15 s each on 16 vCPUs (AMD EPYC).", "r²SCAN+rVV10 relaxation of a slab in our DFT code, 3 runs (72 to 168 atoms): 115 to 668 s each on 16 vCPUs (AMD EPYC).", "r²SCAN+rVV10 single point of a slab in our DFT code, 3 runs (72 to 168 atoms): 51 to 205 s each on 16 vCPUs (AMD EPYC)."]}